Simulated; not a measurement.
{"property": "local vibrational modes of a defect", "host": "wurtzite GaN", "formula": "GaN", "defect": "B on a site of Ga paired with a vacancy of Ga", "symbol": "B_Ga–v_Ga", "charge": "0", "space_group_of_the_host": "P6_3mc", "series": ["Local modes of B on a site of Ga paired with another defect, in wurtzite GaN", "Local modes of B_Ga–v_Ga in wurtzite GaN, by charge", "Local modes of B_Ga–v_Ga(0) across hosts"], "method": "Every value is calculated by DFT, and not measured, in the plane-wave PAW program VASP 6.6.1, and is in the meta-GGA r²SCAN unless it's under another method's name. The cell has 72 sites, on the lattice of r²SCAN in our DFT code, with one mean-value k-point, a cutoff of 500 eV and the PAW files B_GW, Ga_d_GW and N_GW_new. Each run began with a rough one in PBEsol. The form and spin that it starts from were the lowest at this charge in HSE06, in a search of many sites, shapes and spins in our DFT code, on an earlier build, in which this charge is stable for some Fermi levels. That leaves out states whose carrier spreads into the host's bands. Such a search misses a lower form in about 4% of cases. r²SCAN relaxed that start, and moved the light atom (B#1) by ±0.02 Å along three axes. The other force constants began as the perfect supercell's in r²SCAN, with guessed springs for new bonds. Those that a local mode needs were then calculated, by further moves along it, until at least 95% of it lay along calculated moves. That analysis is by our own code. To compare methods, the screened hybrid HSE06 and the GGAs PBEsol and RPBE were each set to relax the defect in that cell, and to move it there along the highest of those modes, up to three (only the highest of a degenerate set), allowing for a small change in their shape. All keep that one lattice. Each method's own would change its values. There is no dispersion term, spin–orbit coupling, temperature or zero-point expansion of the lattice.", "lab_check": "For modes of heavier atoms, r²SCAN passed a check against 45 measured lines in semiconductors, with none in an oxide. It found no mode for one. Its harmonic values of the rest were 2.0% off on average and 9% at worst, and its changes between defects in one host were 8% off, with the right sign in 269 of the 270 that were over 3%. HSE06 was about 2% off, and PBEsol and RPBE 3 to 4% too low. Over both H and heavier atoms, 45 isotope shifts were 4.6% off. Most of the measured lines were read in abstracts, reviews and tables, and no mode in a gap of the host's bands was among them.", "known_error": "In 95 defects in oxides, nitrides and other crystals with wide gaps, a cell of about twice this size changed local modes by 0.5% on average and 2.6% at most, but for one that relaxed otherwise. A 2×2×2 k-mesh changed those of about 120 defects by 0.2% on average and 3% at most. Harder PAW files at 950 eV changed 115 defects' modes by 0.5% on average and 7% at most. Moving every atom changed three defects' by at most 0.2%. A mode near a band's edge can count as local in one cell and not in another, and one can be missed if it's weakly localised, above all in a gap, or if it lies mostly on a displaced neighbour. Under 1,000 cm⁻¹ HSE06's values, which come from its forces, are now and then rough. ", "definitions": "A local mode here lies outside the perfect crystal's phonon bands (over 1% above their top, or in a gap and 2.5% clear of them), and has at least 30% of its kinetic energy on the light atoms and their neighbours. The defect's other atoms may have modes of their own, which are given apart, and only where they were calculated and lie over 2% above the bands. The point group is that of the atoms within about 3 Å of the defect, to 0.05 Å. Modes that it makes degenerate are given as one, at their mean, since the cell's shape and its k-points can split them, and can lower the point group too. Wavenumbers are harmonic unless they're called anharmonic, and are for each element's commonest isotope. Whether a mode shows in infrared absorption or Raman scattering isn't calculated. A light atom's force constants and own wavenumbers are with every other atom held, along its three principal axes, and aren't lines of a spectrum. Its quartiles are those of the wavenumbers among which its kinetic energy along that axis is shared once all atoms move. Inside the host's bands these are rough, since they rest mostly on the perfect crystal's force constants, and are no sharp lines. A small v is a vacancy.", "notes": ["In the search another spin lay within about 0.1 eV, so its spin is undecided."], "structure_in_r²SCAN": {"shape": "One B lies on a 4-fold site of Ga, with 4 N at 1.59 to 1.67 Å. A 4-fold site of Ga is empty, 3.26 Å from the B.", "point_group": "C1", "atoms_Å": {"B#1": "0.000 0.000 0.000", "N#2": "-0.177 1.460 -0.612", "N#3": "-1.350 -0.769 -0.558", "N#4": "1.372 -0.738 -0.555", "N#5": "0.022 0.039 1.668", "Ga#6": "-1.507 -2.680 0.001", "N#7": "3.342 1.845 -0.694", "N#8": "1.632 2.825 2.097", "N#9": "1.635 4.855 -0.688"}, "largest_force_left_eV/Å": 0.008}, "electrons_in_r²SCAN": {"net_spin_μB": 3, "moments_in_the_atoms'_spheres_μB": {"N#2": 0.57, "N#3": 0.06, "N#7": 0.47, "N#8": 0.45, "N#9": 0.48}, "least_gap_within_one_spin_at_the_k_point_eV": 0.78, "energies_of_other_net_spins_above_it_unrelaxed_eV": {"1 μB": 0.17, "5 μB": 3.27}}, "top_of_the_host's_phonon_bands_in_r²SCAN": "742 cm⁻¹, from the force constants of a perfect cell of 156 sites. Those lack the long-range field of the longest longitudinal optical waves, which may lie higher, or in a gap. Without that field a gap among the optical bands can also close, and a mode in it then isn't listed.", "local_modes": [{"r²SCAN_wavenumber_cm⁻¹": 803, "degeneracy": 1, "lies": "8% above the host's phonon bands", "shares_of_its_kinetic_energy": {"B#1": 0.51, "N#2": 0.19, "N#5": 0.07, "N#3": 0.07, "N#4": 0.05}, "moves_for_a_longest_of_1": {"B#1": "0.20 -0.90 0.39", "N#2": "-0.13 0.49 -0.21", "N#3": "-0.23 0.15 -0.18", "N#4": "0.16 0.14 -0.20", "N#5": "-0.07 0.29 0.15"}, "changes_of_bonds_with_those_moves": {"B#1–N#2": 1.54, "B#1–N#4": -0.3, "B#1–N#5": -0.21}, "direction_of_B#1's_move": "67° from the c axis", "isotopes_in_r²SCAN": [{"change": "¹⁰B in place of ¹¹B at B#1", "wavenumber_cm⁻¹": 824, "shift_cm⁻¹": 20.9}, {"change": "¹⁵N in place of ¹⁴N at N#2", "wavenumber_cm⁻¹": 798, "shift_cm⁻¹": -4.7}], "by_method_cm⁻¹": {"r²SCAN": 803, "HSE06": 823, "PBEsol": 816, "RPBE": 813}, "methods'_range_as_%_of_their_mean": 2.6}, {"r²SCAN_wavenumber_cm⁻¹": 761, "degeneracy": 1, "lies": "3% above the host's phonon bands, but so near them that the longest longitudinal optical waves, which the cell lacks, may reach it", "shares_of_its_kinetic_energy": {"B#1": 0.36, "N#2": 0.13, "N#3": 0.13, "N#4": 0.05, "N#5": 0.05}, "moves_for_a_longest_of_1": {"B#1": "-0.52 0.25 0.82", "N#2": "0.25 -0.14 -0.45", "N#3": "0.24 -0.13 -0.46", "N#4": "-0.06 0.02 -0.33", "N#5": "0.30 -0.13 0.05", "N#7": "-0.11 -0.14 -0.01", "N#8": "0.13 0.14 0.02"}, "changes_of_bonds_with_those_moves": {"B#1–N#4": 0.87, "B#1–N#5": -0.76}, "direction_of_B#1's_move": "35° from the c axis", "isotopes_in_r²SCAN": [{"change": "¹⁰B in place of ¹¹B at B#1", "wavenumber_cm⁻¹": 776, "shift_cm⁻¹": 14.6}], "by_method_cm⁻¹": {"r²SCAN": 761, "HSE06": 778, "PBEsol": 743, "RPBE": 755}, "methods'_range_as_%_of_their_mean": 4.6}, {"r²SCAN_wavenumber_cm⁻¹": 490, "degeneracy": 1, "lies": "in the gap between the host's phonon bands, from 342 to 538 cm⁻¹", "shares_of_its_kinetic_energy": {"N#4": 0.2, "N#2": 0.18, "N#3": 0.17, "B#1": 0.15, "N#5": 0.15}, "moves_for_a_longest_of_1": {"B#1": "-0.79 -0.51 -0.26", "N#2": "0.82 0.16 0.42", "N#3": "-0.84 -0.07 -0.36", "N#4": "-0.72 -0.66 -0.19", "N#5": "-0.62 -0.56 -0.17", "Ga#6": "0.05 0.05 0.01", "N#7": "0.02 -0.09 -0.04", "N#8": "0.01 -0.09 0.04"}, "changes_of_bonds_with_those_moves": {"B#1–N#2": 0.17, "B#1–N#3": -0.13}, "isotopes_in_r²SCAN": [{"change": "¹⁰B in place of ¹¹B at B#1", "wavenumber_cm⁻¹": 493, "shift_cm⁻¹": 3.2}], "by_method_cm⁻¹": {"r²SCAN": 490, "HSE06": 490, "PBEsol": 471, "RPBE": 478}, "methods'_range_as_%_of_their_mean": 4.0}, {"r²SCAN_wavenumber_cm⁻¹": 456, "degeneracy": 1, "lies": "in the gap between the host's phonon bands, from 342 to 538 cm⁻¹", "shares_of_its_kinetic_energy": {"B#1": 0.23, "N#4": 0.19, "N#5": 0.15, "N#3": 0.12, "N#2": 0.12}, "moves_for_a_longest_of_1": {"B#1": "-0.54 0.45 0.71", "N#2": "-0.38 0.30 0.41", "N#3": "-0.38 0.26 0.47", "N#4": "-0.49 0.37 0.52", "N#5": "-0.31 0.25 0.59", "N#7": "-0.02 0.06 0.00"}, "changes_of_bonds_with_those_moves": {"B#1–N#4": 0.14, "B#1–N#5": -0.12}, "direction_of_B#1's_move": "45° from the c axis", "isotopes_in_r²SCAN": [{"change": "¹⁰B in place of ¹¹B at B#1", "wavenumber_cm⁻¹": 460, "shift_cm⁻¹": 4.5}]}, {"r²SCAN_wavenumber_cm⁻¹": 444, "degeneracy": 1, "lies": "in the gap between the host's phonon bands, from 342 to 538 cm⁻¹", "shares_of_its_kinetic_energy": {"B#1": 0.23, "N#2": 0.23, "N#5": 0.13, "N#4": 0.12, "N#3": 0.09}, "moves_for_a_longest_of_1": {"B#1": "-0.35 0.67 -0.66", "N#2": "-0.27 0.63 -0.56", "N#3": "-0.25 0.29 -0.37", "N#4": "-0.24 0.44 -0.38", "N#5": "-0.20 0.39 -0.50", "Ga#6": "0.00 -0.07 0.03", "N#7": "-0.02 0.05 0.02", "N#9": "0.00 -0.06 0.00"}, "changes_of_bonds_with_those_moves": {"B#1–N#5": 0.15}, "direction_of_B#1's_move": "49° from the c axis", "isotopes_in_r²SCAN": [{"change": "¹⁰B in place of ¹¹B at B#1", "wavenumber_cm⁻¹": 448, "shift_cm⁻¹": 4.6}]}, {"r²SCAN_wavenumber_cm⁻¹": 361, "degeneracy": 1, "lies": "in the gap between the host's phonon bands, from 342 to 538 cm⁻¹", "motion": "It's mostly a motion of other atoms, with under a tenth of its kinetic energy on B#1.", "shares_of_its_kinetic_energy": {"N#2": 0.53, "B#1": 0.09, "Ga#6": 0.07, "N#3": 0.06}, "moves_for_a_longest_of_1": {"B#1": "0.31 0.32 0.08", "N#2": "0.79 0.55 0.26", "N#3": "0.17 0.30 0.00", "N#4": "0.12 0.05 0.02", "N#5": "0.08 0.07 0.08", "Ga#6": "-0.02 -0.16 0.03", "N#8": "-0.01 0.01 0.09", "N#9": "0.01 0.13 -0.05"}, "changes_of_bonds_with_those_moves": {"B#1–N#3": 0.15}, "isotopes_in_r²SCAN": [{"change": "¹⁰B in place of ¹¹B at B#1", "wavenumber_cm⁻¹": 362, "shift_cm⁻¹": 1.4}, {"change": "¹⁵N in place of ¹⁴N at N#2", "wavenumber_cm⁻¹": 355, "shift_cm⁻¹": -6.5}]}], "light_atoms_in_r²SCAN": [{"atom": "B#1", "neighbours_Å": {"N#2": 1.592, "N#3": 1.651, "N#4": 1.653, "N#5": 1.669}, "principal_axes": [{"axis": "0.14 -0.93 0.34", "force_constant_eV/Å²": 18.9, "own_wavenumber_cm⁻¹": 683, "quartiles_cm⁻¹": [440, 800, 800]}, {"axis": "-0.66 0.17 0.73", "force_constant_eV/Å²": 15.8, "own_wavenumber_cm⁻¹": 624, "quartiles_cm⁻¹": [460, 630, 760]}, {"axis": "0.73 0.33 0.59", "force_constant_eV/Å²": 14.3, "own_wavenumber_cm⁻¹": 594, "quartiles_cm⁻¹": [490, 580, 740]}]}], "bonds_by_method_Å": {"mean from B#1 to N#2, N#3 and N#4": {"r²SCAN": 1.632, "HSE06": 1.632, "PBEsol": 1.629, "RPBE": 1.625}}, "host_crystal": {"primitive_cell_Å": ["3.1839 0.0000 0.0000", "-1.5920 2.7574 0.0000", "0.0000 0.0000 5.1846"], "supercell_matrices": {"72 sites": [[-2, 1, 1], [2, -1, 1], [3, 3, 1]]}}, "run_times": ["r²SCAN relaxation, force constants and local modes, in VASP, in the small cell (71 atoms): 8,619 s on 16 vCPUs (AMD EPYC).", "HSE06 relaxation and displacements, in VASP, in the small cell (71 atoms): 13,868 s on 32 vCPUs (AMD EPYC).", "PBEsol relaxation and displacements, in VASP, in the small cell (71 atoms): 1,374 s on 16 vCPUs (AMD EPYC).", "RPBE relaxation and displacements, in VASP, in the small cell (71 atoms): 1,246 s on 16 vCPUs (AMD EPYC).", "r²SCAN single point at another spin, in VASP, in the small cell, 2 runs (71 atoms): 142 to 225 s each on 16 vCPUs (AMD EPYC, Intel Xeon)."]}